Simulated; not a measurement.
{"series": "Selective deposition: Hf(NMe₂)₄ [tetrakis(dimethylamido)hafnium] on a layer of each inhibitor on amorphous Ta₂O₅ with 4.7 OH per nm²", "what_changes": "the inhibitor", "about": "These values are gathered from the members' own records, and the series may have further members that aren't given here. A pair of members is compared in the methods that have both. The methods disagree on it if two put it in opposite orders, each by more than any stated margin, and it's otherwise too close to tell if one is within that margin. Signs are counted likewise. A percentage is null where the mean size is within the margin. Agreement between methods doesn't show that they're right.", "quantities": [{"quantity": "the whole precursor's adsorption energy on the full layer, in eV", "methods_and_checks": ["Plane-wave PAW DFT on slabs in the DFT code. Learned potentials proposed the structures, r²SCAN+rVV10 converged them, and any other method is a single point on those. Energies have no zero-point terms. Each member has the fastest of its searched reactions, by transition-state theory at 250 °C and 10 Pa, so the sort can change along the series. A product can fall back until its by-product leaves, or until a further step uses it up, which is assumed to take a second. An H atom that splits off an arriving molecule on a metal is assumed not to return. The layer is one packing in a small periodic cell, on an ideal slab, and a missing molecule repeats in every cell. A real layer has a range of gaps, and boundaries and dirt, and can spread aside to make room. A co-reactant can also change it, as by hydrolysing a silane's remaining ligands. So these numbers don't say whether a real film grows. No barrier in a layer has been checked against a measurement. Forty cases on layers were searched again, from another seed and with twice the effort. In r²SCAN+rVV10, 76 bound states moved by 0.06 eV on average (5% of the binding), and three were lower by 0.2 to 0.9 eV. 126 reactions' tops moved by 0.15 eV (13% of their mean distance from the gas's level): 12 were lower by 0.2 to 1.3 eV, and 14 higher by 0.2 to 1.0. So the fastest rate at 250 °C moved over a hundredfold on 17 of 75 faces. Both searches share their potentials and their rules for sites, and can miss the same path. These are calculated steps on ideal slabs, and no forecast of whether or where a film grows, even where the methods agree. A rule that we built on such steps called 22 of 50 published cases of selective deposition rightly (44%), where always saying “no selectivity” gets 25."], "members": [{"member": "AcOH [acetic acid]", "r²SCAN+rVV10": -1.2, "rev-vdW-DF2": -0.92, "optB88-vdW": -1.41, "HSE06-D3(BJ)": -1.19}, {"member": "BuPO₃H₂ [butylphosphonic acid]", "r²SCAN+rVV10": -0.72, "rev-vdW-DF2": -0.63, "optB88-vdW": -0.98, "HSE06-D3(BJ)": -0.72, "ωB97M-V": -0.83}, {"member": "BuSH [butanethiol]", "r²SCAN+rVV10": -1.56, "rev-vdW-DF2": -1.19, "optB88-vdW": -1.68, "HSE06-D3(BJ)": -1.52, "ωB97M-V": -1.86}, {"member": "EtOH [ethanol]", "r²SCAN+rVV10": -1.43, "rev-vdW-DF2": -0.99, "optB88-vdW": -1.47, "HSE06-D3(BJ)": -1.29, "ωB97M-V": -1.72}, {"member": "Si(nPr)(OMe)₃ [trimethoxy(propyl)silane]", "r²SCAN+rVV10": -0.9, "rev-vdW-DF2": -0.79, "optB88-vdW": -1.19, "HSE06-D3(BJ)": -0.99, "ωB97M-V": -0.98}, {"member": "SiMe₂(NMe₂)₂ [bis(dimethylamino)dimethylsilane]", "r²SCAN+rVV10": -0.72, "rev-vdW-DF2": -0.6, "optB88-vdW": -0.96, "HSE06-D3(BJ)": -0.73}, {"member": "SiMe₃(NMe₂) [(dimethylamino)trimethylsilane]", "r²SCAN+rVV10": -0.69, "rev-vdW-DF2": -0.62, "optB88-vdW": -0.96, "HSE06-D3(BJ)": -0.77, "ωB97M-V": -0.81}, {"member": "aniline", "r²SCAN+rVV10": -0.75, "rev-vdW-DF2": -0.66, "optB88-vdW": -1.0, "HSE06-D3(BJ)": -0.82, "ωB97M-V": -0.87}, {"member": "hexyne [3-hexyne]", "r²SCAN+rVV10": -0.79, "rev-vdW-DF2": -0.66, "optB88-vdW": -1.03, "HSE06-D3(BJ)": -0.74}]}, {"quantity": "the energy of the fastest reaction's top on the full layer, from the reactants, in eV", "methods_and_checks": ["Plane-wave PAW DFT on slabs in the DFT code. Learned potentials proposed the structures, r²SCAN+rVV10 converged them, and any other method is a single point on those. Energies have no zero-point terms. Each member has the fastest of its searched reactions, by transition-state theory at 250 °C and 10 Pa, so the sort can change along the series. A product can fall back until its by-product leaves, or until a further step uses it up, which is assumed to take a second. An H atom that splits off an arriving molecule on a metal is assumed not to return. The layer is one packing in a small periodic cell, on an ideal slab, and a missing molecule repeats in every cell. A real layer has a range of gaps, and boundaries and dirt, and can spread aside to make room. A co-reactant can also change it, as by hydrolysing a silane's remaining ligands. So these numbers don't say whether a real film grows. No barrier in a layer has been checked against a measurement. Forty cases on layers were searched again, from another seed and with twice the effort. In r²SCAN+rVV10, 76 bound states moved by 0.06 eV on average (5% of the binding), and three were lower by 0.2 to 0.9 eV. 126 reactions' tops moved by 0.15 eV (13% of their mean distance from the gas's level): 12 were lower by 0.2 to 1.3 eV, and 14 higher by 0.2 to 1.0. So the fastest rate at 250 °C moved over a hundredfold on 17 of 75 faces. Both searches share their potentials and their rules for sites, and can miss the same path. These are calculated steps on ideal slabs, and no forecast of whether or where a film grows, even where the methods agree. A rule that we built on such steps called 22 of 50 published cases of selective deposition rightly (44%), where always saying “no selectivity” gets 25."], "members": [{"member": "AcOH [acetic acid]", "note": "[C₂H₃O₂]H* + Hf(NMe₂)₄ → [C₂H₃O₂]Hf(NMe₂)₃* + HNMe₂, where the inhibitor's group is in square brackets. It's taken to have no barrier, which DFT didn't test."}, {"member": "BuPO₃H₂ [butylphosphonic acid]", "note": "[C₄H₉O₃P]H* + Hf(NMe₂)₄ → [C₄H₉O₃P]Hf(NMe₂)₃* + HNMe₂, where the inhibitor's group is in square brackets.", "rev-vdW-DF2": 0.48, "optB88-vdW": 0.01, "HSE06-D3(BJ)": 0.44, "ωB97M-V": 0.13}, {"member": "BuSH [butanethiol]", "note": "[C₄H₉S]* + Hf(NMe₂)₄ → NMe₂* + [C₄H₉S]Hf(NMe₂)₃, where the inhibitor's group is in square brackets. It rises to its products."}, {"member": "EtOH [ethanol]", "note": "[C₂H₅O]* + Hf(NMe₂)₄ → NMe₂* + [C₂H₅O]Hf(NMe₂)₃, where the inhibitor's group is in square brackets. Its top is a constrained structure, and no saddle. Its products apart lie higher still.", "r²SCAN+rVV10": -0.49, "rev-vdW-DF2": -0.15, "optB88-vdW": -0.64, "HSE06-D3(BJ)": -0.35, "ωB97M-V": -0.77}, {"member": "Si(nPr)(OMe)₃ [trimethoxy(propyl)silane]", "note": "O–H* + Hf(NMe₂)₄ → O–Hf(NMe₂)₃* + HNMe₂. Somewhere on its path other bonds changed too, or an inhibitor was pushed up.", "r²SCAN+rVV10": -1.55, "rev-vdW-DF2": -1.14, "optB88-vdW": -1.61, "HSE06-D3(BJ)": -1.47, "ωB97M-V": -1.68}, {"member": "SiMe₃(NMe₂) [(dimethylamino)trimethylsilane]", "note": "O–[C₃H₉Si]* + Hf(NMe₂)₄ → O–Hf(NMe₂)₃* + [C₃H₉Si]NMe₂, where the inhibitor's group is in square brackets. Its top is a constrained structure, and no saddle.", "r²SCAN+rVV10": 2.4, "rev-vdW-DF2": 2.69, "optB88-vdW": 2.27, "HSE06-D3(BJ)": 2.54, "ωB97M-V": 2.1}, {"member": "aniline", "note": "[C₆H₅N]H* + Hf(NMe₂)₄ → [C₆H₅N]Hf(NMe₂)₃* + HNMe₂, where the inhibitor's group is in square brackets. Its top is a constrained structure, and no saddle.", "r²SCAN+rVV10": 0.51, "rev-vdW-DF2": 0.92, "optB88-vdW": 0.41, "HSE06-D3(BJ)": 0.6, "ωB97M-V": 0.21}, {"member": "hexyne [3-hexyne]", "note": "O–H* + Hf(NMe₂)₄ → O–Hf(NMe₂)₃* + HNMe₂. Somewhere on its path other bonds changed too, or an inhibitor was pushed up.", "r²SCAN+rVV10": 0.29, "rev-vdW-DF2": 0.43, "optB88-vdW": -0.03, "HSE06-D3(BJ)": 0.52}]}, {"quantity": "the whole precursor's adsorption energy on the layer with one molecule missing, in eV", "methods_and_checks": ["Plane-wave PAW DFT on slabs in the DFT code. Learned potentials proposed the structures, r²SCAN+rVV10 converged them, and any other method is a single point on those. Energies have no zero-point terms. Each member has the fastest of its searched reactions, by transition-state theory at 250 °C and 10 Pa, so the sort can change along the series. A product can fall back until its by-product leaves, or until a further step uses it up, which is assumed to take a second. An H atom that splits off an arriving molecule on a metal is assumed not to return. The layer is one packing in a small periodic cell, on an ideal slab, and a missing molecule repeats in every cell. A real layer has a range of gaps, and boundaries and dirt, and can spread aside to make room. A co-reactant can also change it, as by hydrolysing a silane's remaining ligands. So these numbers don't say whether a real film grows. No barrier in a layer has been checked against a measurement. Forty cases on layers were searched again, from another seed and with twice the effort. In r²SCAN+rVV10, 76 bound states moved by 0.06 eV on average (5% of the binding), and three were lower by 0.2 to 0.9 eV. 126 reactions' tops moved by 0.15 eV (13% of their mean distance from the gas's level): 12 were lower by 0.2 to 1.3 eV, and 14 higher by 0.2 to 1.0. So the fastest rate at 250 °C moved over a hundredfold on 17 of 75 faces. Both searches share their potentials and their rules for sites, and can miss the same path. These are calculated steps on ideal slabs, and no forecast of whether or where a film grows, even where the methods agree. A rule that we built on such steps called 22 of 50 published cases of selective deposition rightly (44%), where always saying “no selectivity” gets 25."], "members": [{"member": "AcOH [acetic acid]", "r²SCAN+rVV10": -1.53, "rev-vdW-DF2": -1.24, "optB88-vdW": -1.72, "HSE06-D3(BJ)": -1.52}, {"member": "BuPO₃H₂ [butylphosphonic acid]", "r²SCAN+rVV10": -0.9, "rev-vdW-DF2": -0.72, "optB88-vdW": -1.2, "HSE06-D3(BJ)": -0.88}, {"member": "BuSH [butanethiol]", "r²SCAN+rVV10": -1.63, "rev-vdW-DF2": -1.31, "optB88-vdW": -1.79, "HSE06-D3(BJ)": -1.65, "ωB97M-V": -1.9}, {"member": "EtOH [ethanol]", "r²SCAN+rVV10": -1.99, "rev-vdW-DF2": -1.57, "optB88-vdW": -2.03, "HSE06-D3(BJ)": -1.91, "ωB97M-V": -2.24}, {"member": "Si(nPr)(OMe)₃ [trimethoxy(propyl)silane]", "note": "No sound bound state of the whole precursor was found, but a pose reacted as DFT relaxed it."}, {"member": "SiMe₂(NMe₂)₂ [bis(dimethylamino)dimethylsilane]", "r²SCAN+rVV10": -0.95, "rev-vdW-DF2": -0.64, "optB88-vdW": -1.12, "HSE06-D3(BJ)": -0.96, "ωB97M-V": -1.03}, {"member": "SiMe₃(NMe₂) [(dimethylamino)trimethylsilane]", "r²SCAN+rVV10": -0.6, "rev-vdW-DF2": -0.56, "optB88-vdW": -0.88, "HSE06-D3(BJ)": -0.7, "ωB97M-V": -0.67}, {"member": "aniline", "r²SCAN+rVV10": -0.79, "rev-vdW-DF2": -0.67, "optB88-vdW": -1.0, "HSE06-D3(BJ)": -0.82, "ωB97M-V": -0.88}, {"member": "hexyne [3-hexyne]", "r²SCAN+rVV10": -0.89, "rev-vdW-DF2": -0.77, "optB88-vdW": -1.15, "HSE06-D3(BJ)": -0.94, "ωB97M-V": -0.98}]}, {"quantity": "the energy of the fastest reaction's top on the layer with one molecule missing, from the reactants, in eV", "methods_and_checks": ["Plane-wave PAW DFT on slabs in the DFT code. Learned potentials proposed the structures, r²SCAN+rVV10 converged them, and any other method is a single point on those. Energies have no zero-point terms. Each member has the fastest of its searched reactions, by transition-state theory at 250 °C and 10 Pa, so the sort can change along the series. A product can fall back until its by-product leaves, or until a further step uses it up, which is assumed to take a second. An H atom that splits off an arriving molecule on a metal is assumed not to return. The layer is one packing in a small periodic cell, on an ideal slab, and a missing molecule repeats in every cell. A real layer has a range of gaps, and boundaries and dirt, and can spread aside to make room. A co-reactant can also change it, as by hydrolysing a silane's remaining ligands. So these numbers don't say whether a real film grows. No barrier in a layer has been checked against a measurement. Forty cases on layers were searched again, from another seed and with twice the effort. In r²SCAN+rVV10, 76 bound states moved by 0.06 eV on average (5% of the binding), and three were lower by 0.2 to 0.9 eV. 126 reactions' tops moved by 0.15 eV (13% of their mean distance from the gas's level): 12 were lower by 0.2 to 1.3 eV, and 14 higher by 0.2 to 1.0. So the fastest rate at 250 °C moved over a hundredfold on 17 of 75 faces. Both searches share their potentials and their rules for sites, and can miss the same path. These are calculated steps on ideal slabs, and no forecast of whether or where a film grows, even where the methods agree. A rule that we built on such steps called 22 of 50 published cases of selective deposition rightly (44%), where always saying “no selectivity” gets 25."], "members": [{"member": "AcOH [acetic acid]", "note": "O–H* + Hf(NMe₂)₄ → O–Hf(NMe₂)₃* + HNMe₂. Its top is a constrained structure, and no saddle. Somewhere on its path other bonds changed too, or an inhibitor was pushed up.", "r²SCAN+rVV10": -1.65, "rev-vdW-DF2": -1.33, "optB88-vdW": -1.81, "HSE06-D3(BJ)": -1.62}, {"member": "BuPO₃H₂ [butylphosphonic acid]", "note": "[C₄H₉O₃P]H* + Hf(NMe₂)₄ → [C₄H₉O₃P]Hf(NMe₂)₃* + HNMe₂, where the inhibitor's group is in square brackets.", "r²SCAN+rVV10": -0.9, "rev-vdW-DF2": -0.71, "optB88-vdW": -1.18, "HSE06-D3(BJ)": -0.87}, {"member": "BuSH [butanethiol]", "note": "O–H* + Hf(NMe₂)₄ → O–Hf(NMe₂)₃* + HNMe₂, where the product has changes beyond this equation (with all the products on the surface, 1 more N–H bond formed with the surface's H). It's taken to have no barrier, which DFT didn't test. Somewhere on its path other bonds changed too, or an inhibitor was pushed up."}, {"member": "EtOH [ethanol]", "note": "O–H* + Hf(NMe₂)₄ → O–Hf(NMe₂)₃* + HNMe₂. It's taken to have no barrier, which DFT didn't test."}, {"member": "Si(nPr)(OMe)₃ [trimethoxy(propyl)silane]", "note": "O–H* + Hf(NMe₂)₄ → O–Hf(NMe₂)₃* + HNMe₂.", "r²SCAN+rVV10": -1.37, "rev-vdW-DF2": -1.17, "optB88-vdW": -1.54, "HSE06-D3(BJ)": -1.42, "ωB97M-V": -1.37}, {"member": "SiMe₂(NMe₂)₂ [bis(dimethylamino)dimethylsilane]", "note": "O–H* + Hf(NMe₂)₄ → O–Hf(NMe₂)₃* + HNMe₂. Its top is a constrained structure, and no saddle.", "r²SCAN+rVV10": -0.74, "rev-vdW-DF2": -0.37, "optB88-vdW": -0.89, "HSE06-D3(BJ)": -0.72, "ωB97M-V": -0.88}, {"member": "SiMe₃(NMe₂) [(dimethylamino)trimethylsilane]", "note": "O–H* + Hf(NMe₂)₄ → O–Hf(NMe₂)₃* + HNMe₂.", "r²SCAN+rVV10": -0.43, "rev-vdW-DF2": -0.25, "optB88-vdW": -0.71, "HSE06-D3(BJ)": -0.36, "ωB97M-V": -0.59}, {"member": "aniline", "note": "O–H* + Hf(NMe₂)₄ → O–Hf(NMe₂)₃* + HNMe₂. Its top is a constrained structure, and no saddle.", "r²SCAN+rVV10": -0.75, "rev-vdW-DF2": -0.57, "optB88-vdW": -1.01, "HSE06-D3(BJ)": -0.74, "ωB97M-V": -0.87}, {"member": "hexyne [3-hexyne]", "note": "O–H* + Hf(NMe₂)₄ → O–Hf(NMe₂)₃* + HNMe₂.", "r²SCAN+rVV10": -1.04, "rev-vdW-DF2": -0.92, "optB88-vdW": -1.35, "HSE06-D3(BJ)": -1.12, "ωB97M-V": -1.18}]}]}